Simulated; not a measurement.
{"formula": "MgHgPtO4", "space_group": "Imma", "property": "orbital make-up of the electronic states", "method": {"name": "r²SCAN, with Löwdin's projections of the states", "program": "our DFT code", "known_error": "In our tests on 61 crystals, our DFT code and VASP agreed within 0.05 eV on a centre and 1 point on a share nine times in ten, but another choice of orbitals often changes a share by 10 to 60% of itself, and typically moves a centre by 0.1 eV, or by 0.3 for an early metal's d and 0.7 for a metal's p."}, "notes": ["Our DFT code projects the states on free atoms' orbitals, made orthogonal by Löwdin's method, and our own script averages over energy, so counts and shares are approximate.", "A shell's centre is the mean energy of the middle 80% of its filled states, over all its element's atoms, and its marks are the means around their 10% and 90% points. Its count includes its share of the bonds, so a formally empty shell has one too.", "What a shell has below the lowest energy that is counted, as in the 2s bands of N, O and F, is left out, so its count can be short.", "Energies are from the valence-band top, and states are counted down to −12 eV, or −17 for Hg 5d. A shell may have gaps between its marks, so its centre is a mean and needn't be a level. Weight in a distant band can pull a mark far out, and the centre too.", "The shares of the highest filled and the lowest empty state are means over any states that are degenerate with them. Those within 0.3 eV can differ, since a flatter band nearby can outweigh that state.", "These states are calculated without spin–orbit coupling, which would split Hg 5d and Pt 5d.", "The remaining notes are on the crystal's structure and ground state.", "In our tests on compounds of Rh, Ir, Pd, Pt or Au with oxygen or a halogen, the gap in r²SCAN was typically 30 to 50% narrower than HSE06's, which may itself be too wide."], "caution": "Some of these results are doubtful; see the notes after them.", "structure": {"cell": {"a": 6.183, "b": 6.396, "c": 8.844}, "sites": [["Mg", "4c", 0.25, 0.25, 0.25], ["Hg", "4e", 0, 0.25, 0.6557], ["Pt", "4a", 0, 0, 0], ["O", "8h", 0, 0.0424, 0.2275], ["O", "8i", 0.2061, 0.25, 0.01]], "relaxed_in": "r²SCAN", "starting_structure": "a guess, made by putting other elements into another crystal's structure, and relaxing or resizing it with learned potentials"}, "values": {"filled_shells": {"Hg 5d": {"electrons_per_atom": 9.9, "centre_eV": -5.51, "lower_mark_eV": -6.7, "upper_mark_eV": -2.8}, "Pt 5d": {"electrons_per_atom": 7.7, "centre_eV": -3.58, "lower_mark_eV": -6.8, "upper_mark_eV": -0.6}, "O 2p": {"electrons_per_atom": 5.1, "centre_eV": -3.49, "lower_mark_eV": -6.6, "upper_mark_eV": -0.9}}, "shares_within_0.3_eV_of_the_valence_band_top_percent": {"O 2p": 55, "Pt 5d": 36, "Hg 5d": 5, "the rest": 4}, "shares_within_0.3_eV_of_the_conduction_band_bottom_percent": {"Pt 5d": 29, "O 2p": 21, "Hg 5d": 1, "the rest": 49}, "shares_of_the_highest_filled_state_percent": {"O 2p": 53, "Pt 5d": 43, "Hg 5d": 2, "the rest": 2}, "shares_of_the_lowest_empty_state_percent": {"Pt 5d": 38, "O 2p": 19, "the rest": 43}}, "ground_state": {"method": "r²SCAN", "program": "our DFT code", "energy_above_hull_meV_per_atom": 0, "magnetic_order": "none"}, "notes_on_the_results": {"notes": ["The rest of the states lies in shells that aren't named, such as most elements' outer s, or in no orbital, as between the atoms. At the conduction-band bottom it is so large that the named shells are a poor description. Most metals' empty p shells aren't projected on, so their neighbours' counts and shares take in part of that weight."]}, "run_times": {"this_property": ["Our DFT code, r²SCAN single point with density of states (14 atoms, 5×5×5 k-mesh, 11×11×11 k-mesh for the density of states): 21 s on 16 vCPUs (AMD EPYC)."]}}